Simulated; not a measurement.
{"series": "Single impacts of He on bare W(100), along the normal, aimed at point 21 of an evenly scattered sequence", "what_changes": "the impact's energy", "about": "These values are gathered from the members' own records, and the series may have further members that aren't given here. A pair of members is compared in the methods that have both. The methods disagree on it if two put it in opposite orders, each by more than any stated margin, and it's otherwise too close to tell if one is within that margin. Signs are counted likewise. A percentage is null where the mean size is within the margin. Agreement between methods doesn't show that they're right.", "quantities": [{"quantity": "the share of its energy that the projectile takes away, in %", "methods_and_checks": ["Each value is from one trajectory of a neutral atom into a slab at rest, by Born–Oppenheimer dynamics in VASP in the functional that is named. In r²SCAN this method passed our check against measured scattering and trapping of noble gases on Pt and W, which doesn't test damage or sputtering. The periodic cells are small, which can change what leaves and the damage. Such cells were tested against much larger ones with Ar, on a learned potential. Where either cell lost an atom off its top, both lost as many in about 70%. The counts of broken bonds differed by 28% of their mean. Bonds are judged by distance."], "members": [{"member": "8 eV", "note": "In r²SCAN: The He is reflected, and keeps 7.65 eV (95.6% of its energy). Nothing else leaves within 114 fs. No bond is left broken or new.", "r²SCAN": 95.6}, {"member": "15 eV", "note": "In r²SCAN: The He is reflected, and keeps 14.39 eV (95.9% of its energy). Nothing else leaves within 113 fs. No bond is left broken or new.", "r²SCAN": 95.9}, {"member": "25 eV", "note": "In r²SCAN: The He is reflected, and keeps 23.61 eV (94.5% of its energy). Nothing else leaves within 101 fs. No bond is left broken or new.", "r²SCAN": 94.5}]}, {"quantity": "the projectile's greatest depth beneath the host's highest atom, in Å", "methods_and_checks": ["Each value is from one trajectory of a neutral atom into a slab at rest, by Born–Oppenheimer dynamics in VASP in the functional that is named. In r²SCAN this method passed our check against measured scattering and trapping of noble gases on Pt and W, which doesn't test damage or sputtering."], "members": [{"member": "8 eV", "r²SCAN": -0.98}, {"member": "15 eV", "r²SCAN": -0.77}, {"member": "25 eV", "r²SCAN": -0.43}]}, {"quantity": "the greatest kinetic energy of any of the slab's atoms, in eV", "methods_and_checks": ["Each value is from one trajectory of a neutral atom into a slab at rest, by Born–Oppenheimer dynamics in VASP in the functional that is named. In r²SCAN this method passed our check against measured scattering and trapping of noble gases on Pt and W, which doesn't test damage or sputtering."], "members": [{"member": "8 eV", "r²SCAN": 0.34}, {"member": "15 eV", "r²SCAN": 0.57}, {"member": "25 eV", "r²SCAN": 0.84}]}, {"quantity": "the potential energy at the step with the greatest force on the projectile, in eV", "methods_and_checks": ["Single points in VASP on structures from one r²SCAN trajectory for each member, counted from the slab at rest and the projectile far away. All the methods share those structures, and what an impact leaves is partly chance, so their agreement doesn't make a jump between members a trend. No such energy has been checked against a measurement."], "members": [{"member": "8 eV", "r²SCAN": 5.99, "r²SCAN+rVV10": 5.95, "PBEsol": 5.68, "RPBE": 6.33}, {"member": "15 eV", "r²SCAN": 10.08, "r²SCAN+rVV10": 10.03, "PBEsol": 9.67, "RPBE": 10.42}, {"member": "25 eV", "r²SCAN": 15.08, "r²SCAN+rVV10": 15.04, "PBEsol": 14.63, "RPBE": 15.45}], "agreement": {"margin": 0.2, "all methods": {"on_each_member's_sign": {"agree": 3, "disagree": 0}, "on_each_pair's_order": {"agree": 3, "disagree": 0}}, "r²SCAN+rVV10 against r²SCAN": {"on_each_member's_sign": {"agree": 3, "disagree": 0}, "on_each_pair's_order": {"agree": 3, "disagree": 0}, "mean_difference": -0.0433, "mean_absolute_difference_as_percent_of_the_mean_size": 0.4, "mean_absolute_difference_in_changes_between_members_as_percent_of_their_mean_size": 0.1}, "PBEsol against r²SCAN": {"on_each_member's_sign": {"agree": 3, "disagree": 0}, "on_each_pair's_order": {"agree": 3, "disagree": 0}, "mean_difference": -0.39, "mean_absolute_difference_as_percent_of_the_mean_size": 3.8, "mean_absolute_difference_in_changes_between_members_as_percent_of_their_mean_size": 1.5}, "RPBE against r²SCAN": {"on_each_member's_sign": {"agree": 3, "disagree": 0}, "on_each_pair's_order": {"agree": 3, "disagree": 0}, "mean_difference": 0.35, "mean_absolute_difference_as_percent_of_the_mean_size": 3.4, "mean_absolute_difference_in_changes_between_members_as_percent_of_their_mean_size": 0.3}}}]}